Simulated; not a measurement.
{"material": "P-3m1 CaMg₂Sb₂(0001) on I-42d CdSiAs₂(110)", "family": "junctions of semiconductors and insulators", "design": {"substrate": "CdSiAs2", "film": "CaMg2Sb2", "fit": 1}, "method": "One abrupt interface between two stoichiometric slabs in vacuum, at 0 K, with the film strained to the substrate. Indices are on the axes of each space group's standard setting. Each crystal was relaxed beforehand in r²SCAN+rVV10 in VASP. The learned potential PET-MAD ranked its faces and endings, and with D3 chose the arrangement, and but for magnetic metals and some other magnets set the film's thinning and inner displacements and each slab's far face, which DFT holds as they are. r²SCAN+rVV10 in our DFT code (PAW, 480 eV, dipole correction) relaxed up to 6 Å on each side of the interface, and the same atoms of each slab alone, for up to three pairs of endings. The values are those of the pair with the highest work of separation less the cost of its two cuts, which is the potential's less what the bare slabs gain in DFT. Band edges are those of the unstrained bulk crystals in HSE06, plus any spin–orbit shift from r²SCAN in VASP, lined up by the atoms' potentials in each slab's middle, and followed to the interface along any field there.", "check_against_measurements": {"summary": "The valence offsets were compared with published measurements on 103 pairs, whatever face was measured, and the conduction offsets on 40, many of them derived from measured gaps. They were 0.91 and 0.93 eV off (root mean square). Half of the valence offsets were within 0.38 eV, but 19 missed by over 1 eV, and the worst by 3.9 eV. Sorted afterwards, those with a face that is said to be made neutral by a partly filled plane, or with a warning of a field, did no better than predicting no change, and those with a gap of over 6 eV were about 1.2 eV off. The work and the dipole are unchecked. About a fifth of the library was added after this comparison: most of its magnets, ordered alloys and semimetals, every crystal of over 24 atoms, and those with Pr, Nd or a noble gas.", "properties": {"valence offset": {"bar": "missed, with a mean error in a change of 0.92 eV, against a bar of 0.35 and 1.76 for predicting no change", "least_change_taken_as_resolved": "0.95 eV"}, "conduction offset": {"bar": "missed, with a mean error in a change of 0.70 eV, against a bar of 0.35 and 1.42 for predicting no change", "least_change_taken_as_resolved": "0.95 eV"}}}, "known_limit": "Our DFT code often warns that a k-mesh, which is shifted off Γ, lacks the crystal's symmetry. For 107 bulk crystals with that warning, the HSE06 gaps were within 0.1 eV of VASP's. Its effect on the slabs is untested.", "warnings": ["Nothing tests how far the two crystals would react in time, or whether this interface could be grown. Other faces, endings or oxygen contents can give very different values."], "substrate": {"formula": "CdSiAs2", "space_group": "I-42d", "lattice_lengths_A": [5.9, 5.9, 10.918], "face": "(110)", "cells_in_the_ending": 1, "outer_planes_before_relaxing": "CdSiAs, As at 0.3 Å, CdSiAs at 2.2 Å, As at 2.4 Å", "on_the_relaxed_bare_face": "each element's outermost atom lies at a depth of 0.0 Å for As, 0.9 Å for Cd and 1.0 Å for Si", "hse06_gap_eV": 1.45, "r2scan_rvv10_gap_without_spin_orbit_coupling_eV": 1.13, "spin_orbit_coupling_included": true, "bare_ionisation_energy_eV": 5.32, "bare_electron_affinity_eV": 3.87}, "film": {"formula": "CaMg2Sb2", "space_group": "P-3m1", "lattice_lengths_A": [4.652, 4.652, 7.538], "face": "(0001)", "cells_in_the_ending": 1, "outer_planes_before_relaxing": "Mg, Sb at 0.9 Å, Ca at 2.8 Å", "on_the_relaxed_bare_face": "each element's outermost atom lies at a depth of 0.0 Å for Mg, 0.5 Å for Sb and 2.5 Å for Ca", "note": "The lattice lengths are the unstrained crystal's, and the bare levels the strained film's.", "hse06_gap_eV": 1.17, "r2scan_rvv10_gap_without_spin_orbit_coupling_eV": 1.15, "spin_orbit_coupling_included": true, "bare_ionisation_energy_eV": 4.11, "bare_electron_affinity_eV": 2.94}, "fit": "7 cells of CaMg₂Sb₂(0001) on 3 of CdSiAs₂(110), with [1-100] along [1-10], in 136.6 Å² and 237 atoms; the film is strained by +3.6% and +0.6% in the plane and −1.2% along its normal", "values": {"valence_offset_eV": 0.24, "conduction_offset_eV": -0.04, "work_of_separation_J_per_m2": 0.68, "shortest_distance_across_A": 2.52, "interface_dipole_eV": -0.97, "alignment": "between types I and II, as the two conduction edges are nearly level"}, "standard_errors": {}, "definitions": {"valence_offset_eV": "The film's valence edge less the substrate's.", "conduction_offset_eV": "The film's conduction edge less the substrate's.", "work_of_separation_J_per_m2": "The energy to part the interface into two relaxed slabs, with the film still strained.", "shortest_distance_across_A": "The shortest distance between an atom of the substrate and one of the film.", "interface_dipole_eV": "How far joining raises the film's levels against the substrate's, from where a common vacuum level puts them."}, "search": ["the learned potential PET-MAD, with D3's dispersion, relaxed 32 placings, and has a work of separation of 0.78 J/m² for this one", "CdSiAs₂ ends, before relaxing and in one cell of its face, in CdSiAs, As at 0.3 Å, CdSiAs at 2.2 Å, As at 2.4 Å", "CaMg₂Sb₂ ends, before relaxing and in one cell of its face, in Mg, Sb at 0.9 Å, Ca at 2.8 Å"], "other_endings": [], "bonding": "shortest distance across 2.52 Å (Mg–As, the film's atom first); contacts within 1.17 times their covalent radii and 0.7 Å of both atoms' shortest: Mg–As 4.4 per nm² at 2.52–2.86 Å, Sb–Si 1.5 per nm² at 2.70–2.77 Å, Sb–Cd 1.5 per nm² at 3.00–3.22 Å, Mg–Cd 1.5 per nm² at 3.19–3.26 Å", "structure": {"cell_A": [[5.066, 6.629, 0.0], [-15.546, 6.629, 0.0], [0.0, 0.0, 57.6]], "symbols": "As Cd Si As As Cd Si As As Cd Si As As Cd Si As As Cd Si As As Cd Si As As Cd Si As As Cd Si As As Cd Si As As Cd Si As As Cd Si As As Cd Si As As Cd Si As As Cd Si As As Cd Si As As Cd Si As As Cd Si As As Cd Si As As Cd Si As As Cd Si As As Cd Si As As Cd Si As As Cd Si As As Cd Si As As Cd Si As As Cd Si As As Cd Si As As Cd Si As As Cd Si As As Cd Si As As Cd Si As As Cd Si As As Cd Si As Mg Sb Ca Sb Mg Mg Sb Ca Sb Mg Mg Sb Ca Sb Mg Mg Sb Ca Sb Mg Mg Sb Ca Sb Mg Mg Sb Ca Sb Mg Mg Sb Ca Sb Mg Mg Sb Ca Sb Mg Mg Sb Ca Sb Mg Mg Sb Ca Sb Mg Mg Sb Ca Sb Mg Mg Sb Ca Sb Mg Mg Sb Ca Sb Mg Mg Sb Ca Sb Mg Mg Sb Ca Sb Mg Mg Sb Ca Sb Mg Mg Sb Ca Sb Mg Mg Sb Ca Sb Mg Mg Sb Ca Sb Mg Mg Sb Ca Sb Mg Mg Sb Ca Sb Mg", "substrate_atoms": 132, "positions_from_the_learned_potential_A": [[-11.06, 6.02, 7.0], [-6.46, 10.22, 7.9], [-9.18, 6.77, 7.96], [-8.86, 9.07, 7.5], [-9.47, 12.35, 9.39], [-12.01, 6.61, 9.47], [-7.81, 3.35, 9.54], [-4.97, 9.23, 9.8], [-8.43, 9.27, 11.49], [-8.66, 6.65, 11.68], [-6.17, 9.94, 11.69], [-11.12, 5.67, 11.82], [-5.16, 8.98, 13.59], [-9.58, 9.94, 13.75], [-5.24, 6.63, 13.75], [-9.29, 12.56, 13.92], [-10.92, 5.93, 15.67], [-6.14, 9.94, 15.84], [-8.68, 6.63, 15.84], [-8.6, 8.98, 16.01], [-9.5, 12.3, 17.76], [-5.24, 6.63, 17.93], [-9.58, 9.94, 17.93], [-4.96, 9.25, 18.09], [-8.39, 9.25, 19.84], [-8.68, 6.63, 20.01], [-6.14, 9.94, 20.01], [-11.13, 5.67, 20.18], [-5.16, 8.98, 21.93], [-9.58, 9.94, 22.1], [-5.24, 6.63, 22.1], [-9.29, 12.56, 22.27], [-10.89, 5.92, 23.97], [-6.15, 9.94, 24.17], [-8.65, 6.65, 24.2], [-8.6, 9.0, 24.33], [-9.5, 12.3, 26.11], [-12.1, 6.58, 26.19], [-9.61, 9.93, 26.25], [-5.02, 9.21, 26.39], [-8.55, 9.43, 28.27], [-8.79, 6.72, 28.42], [-6.16, 9.94, 28.37], [-11.2, 5.63, 28.37], [2.68, 6.02, 7.0], [2.22, 3.59, 7.9], [4.56, 6.77, 7.96], [-0.19, 2.44, 7.5], [-0.79, 5.72, 9.39], [1.73, 6.61, 9.47], [-9.61, 9.98, 9.54], [-11.84, 9.23, 9.8], [0.25, 2.64, 11.49], [-15.53, 6.65, 11.68], [2.5, 3.31, 11.69], [2.62, 5.67, 11.82], [-12.03, 8.98, 13.59], [-0.9, 3.31, 13.75], [-12.11, 6.63, 13.75], [-0.62, 5.93, 13.92], [2.82, 5.93, 15.67], [2.53, 3.31, 15.84], [5.07, 6.63, 15.84], [0.08, 2.35, 16.01], [-0.82, 5.67, 17.76], [-12.11, 6.63, 17.93], [-0.9, 3.31, 17.93], [-11.83, 9.25, 18.09], [0.28, 2.62, 19.84], [5.07, 6.63, 20.01], [2.53, 3.31, 20.01], [2.61, 5.67, 20.18], [-12.03, 8.98, 21.93], [-0.9, 3.31, 22.1], [-12.11, 6.63, 22.1], [-0.62, 5.93, 22.27], [2.84, 5.91, 23.97], [2.51, 3.29, 24.22], [-15.54, 6.63, 24.19], [0.03, 2.37, 24.36], [-0.79, 5.67, 26.03], [1.68, 6.59, 26.19], [-0.93, 3.31, 26.32], [-11.82, 9.18, 26.43], [0.35, 2.62, 28.16], [4.86, 6.67, 28.32], [-12.93, 9.96, 28.37], [2.48, 5.63, 28.42], [-4.19, 6.02, 7.0], [-4.65, 3.59, 7.9], [-2.31, 6.77, 7.96], [-1.99, 9.07, 7.5], [-7.66, 5.72, 9.39], [-5.14, 6.61, 9.47], [-0.94, 3.35, 9.54], [-3.17, 2.6, 9.8], [-1.56, 9.27, 11.49], [-1.79, 6.65, 11.68], [-4.37, 3.31, 11.69], [-4.25, 5.67, 11.82], [-3.36, 2.35, 13.59], [-2.71, 9.94, 13.75], [1.63, 6.63, 13.75], [-7.49, 5.93, 13.92], [-4.05, 5.93, 15.67], [-4.34, 3.31, 15.84], [-1.8, 6.63, 15.84], [-1.72, 8.98, 16.01], [-7.69, 5.67, 17.76], [1.63, 6.63, 17.93], [-2.71, 9.94, 17.93], [-3.15, 2.62, 18.09], [-1.52, 9.25, 19.84], [-1.8, 6.63, 20.01], [-4.34, 3.31, 20.01], [-4.26, 5.67, 20.18], [-3.36, 2.35, 21.93], [-2.71, 9.94, 22.1], [1.63, 6.63, 22.1], [-7.49, 5.93, 22.27], [-4.03, 5.86, 23.97], [-4.28, 3.23, 24.3], [-1.82, 6.64, 24.16], [-1.72, 9.01, 24.35], [-7.67, 5.74, 26.14], [-5.15, 6.6, 26.22], [-7.87, 3.37, 26.23], [-3.17, 2.57, 26.65], [-1.65, 9.37, 28.19], [-2.16, 6.78, 27.92], [-4.47, 3.53, 28.45], [-4.49, 5.85, 28.68], [-0.05, 5.09, 50.6], [0.95, 2.55, 50.06], [2.66, 4.77, 48.13], [-0.05, 5.09, 46.35], [0.96, 2.55, 45.45], [-0.04, 5.1, 43.45], [0.96, 2.55, 42.56], [2.65, 4.77, 40.73], [-0.05, 5.09, 38.9], [0.96, 2.55, 38.0], [-0.04, 5.1, 36.0], [0.96, 2.55, 35.1], [2.64, 4.72, 33.21], [-0.22, 5.11, 31.7], [0.57, 2.65, 30.76], [-3.77, 7.93, 50.6], [-2.76, 5.39, 50.06], [-1.06, 7.61, 48.13], [-3.76, 7.93, 46.35], [-2.76, 5.39, 45.45], [-3.76, 7.94, 43.45], [-2.76, 5.4, 42.56], [-1.06, 7.61, 40.73], [-3.76, 7.93, 38.9], [-2.76, 5.39, 38.0], [-3.76, 7.94, 36.0], [-2.78, 5.37, 35.12], [-1.08, 7.59, 33.32], [-3.75, 8.0, 31.83], [-2.86, 5.52, 30.8], [-4.44, 3.2, 50.6], [1.63, 7.28, 50.06], [-1.74, 2.88, 48.13], [-4.44, 3.2, 46.35], [1.63, 7.28, 45.45], [-4.44, 3.2, 43.45], [1.63, 7.29, 42.56], [-1.74, 2.88, 40.73], [-4.44, 3.2, 38.9], [1.63, 7.28, 38.0], [-4.44, 3.2, 36.0], [1.64, 7.29, 35.09], [-1.76, 2.82, 33.27], [-4.34, 2.96, 31.06], [1.71, 6.86, 30.57], [-7.49, 10.77, 50.6], [-6.48, 8.23, 50.06], [-4.78, 10.45, 48.13], [-7.48, 10.77, 46.35], [-6.48, 8.23, 45.45], [-7.48, 10.78, 43.45], [-6.48, 8.24, 42.56], [-4.78, 10.45, 40.73], [-7.48, 10.77, 38.9], [-6.48, 8.23, 38.0], [-7.48, 10.78, 36.0], [-6.48, 8.23, 35.18], [-4.74, 10.51, 33.37], [-7.44, 10.72, 31.91], [-6.23, 8.41, 30.56], [-8.16, 6.04, 50.6], [-7.16, 3.49, 50.06], [-5.45, 5.72, 48.13], [-8.16, 6.04, 46.35], [-7.15, 3.49, 45.45], [-8.15, 6.04, 43.45], [-7.15, 3.5, 42.56], [-5.46, 5.72, 40.73], [-8.16, 6.04, 38.9], [-7.15, 3.49, 38.0], [-8.15, 6.04, 36.0], [-7.12, 3.53, 35.11], [-5.52, 5.82, 33.28], [-8.12, 6.16, 31.31], [-7.32, 3.49, 30.65], [-0.73, 0.36, 50.6], [-10.2, 11.07, 50.06], [-13.56, 6.66, 48.13], [-0.72, 0.36, 46.35], [-10.2, 11.07, 45.45], [-0.72, 0.36, 43.45], [-10.2, 11.08, 42.56], [-13.57, 6.66, 40.73], [-0.72, 0.36, 38.9], [-10.2, 11.07, 38.0], [-0.72, 0.36, 36.0], [-10.23, 11.05, 35.13], [-13.66, 6.58, 33.35], [4.49, 6.77, 31.44], [-9.76, 10.84, 30.37], [-11.88, 8.88, 50.6], [-10.87, 6.34, 50.06], [-9.17, 8.56, 48.13], [-11.87, 8.88, 46.35], [-10.87, 6.34, 45.45], [-11.87, 8.89, 43.45], [-10.87, 6.34, 42.56], [-9.17, 8.56, 40.73], [-11.87, 8.88, 38.9], [-10.87, 6.34, 38.0], [-11.87, 8.89, 36.0], [-10.87, 6.38, 35.1], [-9.05, 8.52, 33.33], [-12.07, 9.06, 30.8], [-11.07, 6.3, 30.81]], "relaxed_positions_A": [[-11.06, 6.02, 7.0], [-6.46, 10.22, 7.9], [-9.18, 6.77, 7.96], [-8.86, 9.07, 7.5], [-9.47, 12.35, 9.39], [-12.01, 6.61, 9.47], [-7.81, 3.35, 9.54], [-4.97, 9.23, 9.8], [-8.43, 9.27, 11.49], [-8.66, 6.65, 11.68], [-6.17, 9.94, 11.69], [-11.12, 5.67, 11.82], [-5.16, 8.98, 13.59], [-9.58, 9.94, 13.75], [-5.24, 6.63, 13.75], [-9.29, 12.56, 13.92], [-10.92, 5.93, 15.67], [-6.14, 9.94, 15.84], [-8.68, 6.63, 15.84], [-8.6, 8.98, 16.01], [-9.5, 12.3, 17.76], [-5.24, 6.63, 17.93], [-9.58, 9.94, 17.93], [-4.96, 9.25, 18.09], [-8.39, 9.25, 19.84], [-8.68, 6.63, 20.01], [-6.14, 9.94, 20.01], [-11.13, 5.67, 20.18], [-5.16, 8.98, 21.93], [-9.58, 9.94, 22.1], [-5.24, 6.63, 22.1], [-9.29, 12.56, 22.27], [-10.88, 5.91, 23.98], [-6.15, 9.94, 24.17], [-8.64, 6.63, 24.2], [-8.59, 8.97, 24.32], [-9.49, 12.3, 26.12], [-12.12, 6.68, 26.12], [-9.58, 9.94, 26.22], [-5.06, 9.25, 26.5], [-8.6, 9.46, 28.32], [-8.74, 6.72, 28.44], [-6.33, 10.23, 28.25], [-11.25, 5.85, 28.4], [2.68, 6.02, 7.0], [2.22, 3.59, 7.9], [4.56, 6.77, 7.96], [-0.19, 2.44, 7.5], [-0.79, 5.72, 9.39], [1.73, 6.61, 9.47], [-9.61, 9.98, 9.54], [-11.84, 9.23, 9.8], [0.25, 2.64, 11.49], [-15.53, 6.65, 11.68], [2.5, 3.31, 11.69], [2.62, 5.67, 11.82], [-12.03, 8.98, 13.59], [-0.9, 3.31, 13.75], [-12.11, 6.63, 13.75], [-0.62, 5.93, 13.92], [2.82, 5.93, 15.67], [2.53, 3.31, 15.84], [5.07, 6.63, 15.84], [0.08, 2.35, 16.01], [-0.82, 5.67, 17.76], [-12.11, 6.63, 17.93], [-0.9, 3.31, 17.93], [-11.83, 9.25, 18.09], [0.28, 2.62, 19.84], [5.07, 6.63, 20.01], [2.53, 3.31, 20.01], [2.61, 5.67, 20.18], [-12.03, 8.98, 21.93], [-0.9, 3.31, 22.1], [-12.11, 6.63, 22.1], [-0.62, 5.93, 22.27], [2.84, 5.91, 23.98], [2.48, 3.3, 24.19], [-15.54, 6.63, 24.2], [0.02, 2.35, 24.37], [-0.79, 5.67, 26.06], [1.67, 6.61, 26.2], [-0.93, 3.31, 26.32], [-11.81, 9.26, 26.42], [0.35, 2.59, 28.16], [4.84, 6.65, 28.31], [-12.94, 9.97, 28.37], [2.46, 5.63, 28.44], [-4.19, 6.02, 7.0], [-4.65, 3.59, 7.9], [-2.31, 6.77, 7.96], [-1.99, 9.07, 7.5], [-7.66, 5.72, 9.39], [-5.14, 6.61, 9.47], [-0.94, 3.35, 9.54], [-3.17, 2.6, 9.8], [-1.56, 9.27, 11.49], [-1.79, 6.65, 11.68], [-4.37, 3.31, 11.69], [-4.25, 5.67, 11.82], [-3.36, 2.35, 13.59], [-2.71, 9.94, 13.75], [1.63, 6.63, 13.75], [-7.49, 5.93, 13.92], [-4.05, 5.93, 15.67], [-4.34, 3.31, 15.84], [-1.8, 6.63, 15.84], [-1.72, 8.98, 16.01], [-7.69, 5.67, 17.76], [1.63, 6.63, 17.93], [-2.71, 9.94, 17.93], [-3.15, 2.62, 18.09], [-1.52, 9.25, 19.84], [-1.8, 6.63, 20.01], [-4.34, 3.31, 20.01], [-4.26, 5.67, 20.18], [-3.36, 2.35, 21.93], [-2.71, 9.94, 22.1], [1.63, 6.63, 22.1], [-7.49, 5.93, 22.27], [-4.04, 5.89, 24.0], [-4.32, 3.25, 24.28], [-1.82, 6.64, 24.17], [-1.76, 9.0, 24.38], [-7.68, 5.73, 26.17], [-5.17, 6.6, 26.25], [-7.87, 3.37, 26.28], [-3.17, 2.59, 26.62], [-1.64, 9.33, 28.22], [-2.22, 6.75, 27.92], [-4.47, 3.49, 28.44], [-4.53, 5.81, 28.7], [-0.05, 5.08, 50.62], [0.96, 2.54, 50.08], [2.66, 4.76, 48.16], [-0.04, 5.08, 46.37], [0.96, 2.54, 45.48], [-0.04, 5.09, 43.48], [0.96, 2.54, 42.58], [2.66, 4.76, 40.75], [-0.04, 5.08, 38.92], [0.96, 2.54, 38.03], [-0.04, 5.09, 36.03], [0.97, 2.54, 35.12], [2.63, 4.73, 33.24], [-0.23, 5.11, 31.72], [0.53, 2.66, 30.73], [-3.76, 7.92, 50.62], [-2.76, 5.38, 50.08], [-1.06, 7.6, 48.16], [-3.76, 7.92, 46.37], [-2.76, 5.38, 45.48], [-3.76, 7.93, 43.48], [-2.75, 5.39, 42.58], [-1.06, 7.6, 40.75], [-3.76, 7.92, 38.92], [-2.76, 5.38, 38.03], [-3.76, 7.93, 36.03], [-2.78, 5.37, 35.15], [-1.09, 7.59, 33.33], [-3.79, 8.0, 31.77], [-2.85, 5.5, 30.78], [-4.44, 3.19, 50.62], [1.63, 7.27, 50.08], [-1.73, 2.87, 48.16], [-4.43, 3.19, 46.37], [1.64, 7.27, 45.48], [-4.43, 3.19, 43.48], [1.64, 7.28, 42.58], [-1.73, 2.87, 40.75], [-4.43, 3.19, 38.92], [1.64, 7.27, 38.03], [-4.43, 3.19, 36.03], [1.64, 7.28, 35.12], [-1.76, 2.82, 33.3], [-4.34, 2.95, 31.09], [1.7, 6.86, 30.6], [-7.48, 10.76, 50.62], [-6.48, 8.22, 50.08], [-4.77, 10.44, 48.16], [-7.48, 10.76, 46.37], [-6.47, 8.22, 45.48], [-7.47, 10.77, 43.48], [-6.47, 8.23, 42.58], [-4.78, 10.44, 40.75], [-7.48, 10.76, 38.92], [-6.47, 8.22, 38.03], [-7.47, 10.77, 36.03], [-6.47, 8.22, 35.19], [-4.73, 10.48, 33.39], [-7.4, 10.67, 31.76], [-6.29, 8.27, 30.6], [-8.16, 6.03, 50.62], [-7.15, 3.48, 50.08], [-5.45, 5.71, 48.16], [-8.15, 6.03, 46.37], [-7.15, 3.48, 45.48], [-8.15, 6.03, 43.48], [-7.15, 3.49, 42.58], [-5.45, 5.71, 40.75], [-8.15, 6.03, 38.92], [-7.15, 3.48, 38.03], [-8.15, 6.03, 36.03], [-7.12, 3.52, 35.13], [-5.49, 5.78, 33.32], [-8.14, 6.13, 31.32], [-7.29, 3.46, 30.65], [-0.72, 0.35, 50.62], [-10.2, 11.06, 50.08], [-13.56, 6.65, 48.16], [-0.72, 0.35, 46.37], [-10.19, 11.06, 45.48], [-0.71, 0.35, 43.48], [-10.19, 11.07, 42.58], [-13.56, 6.65, 40.75], [-0.72, 0.35, 38.92], [-10.19, 11.06, 38.03], [-0.71, 0.35, 36.03], [-10.2, 11.04, 35.12], [-13.65, 6.61, 33.35], [4.47, 6.8, 31.51], [-9.87, 10.94, 30.41], [-11.87, 8.87, 50.62], [-10.87, 6.33, 50.08], [-9.17, 8.55, 48.16], [-11.87, 8.87, 46.37], [-10.87, 6.32, 45.48], [-11.87, 8.88, 43.48], [-10.86, 6.33, 42.58], [-9.17, 8.55, 40.75], [-11.87, 8.87, 38.92], [-10.87, 6.32, 38.03], [-11.87, 8.88, 36.03], [-10.87, 6.37, 35.1], [-9.06, 8.52, 33.35], [-12.09, 9.09, 30.85], [-11.06, 6.37, 30.86]], "largest_force_eV_per_A": 0.074}, "run_times": ["structure search with the learned potential PET-MAD and D3 (237 atoms): 448 s on 16 vCPUs (AMD EPYC).", "r²SCAN+rVV10 potentials and edges of a bulk crystal in our DFT code, 2 runs (5 to 8 atoms): 6 to 9 s each on 16 vCPUs (Intel Xeon).", "HSE06 band edges of a bulk crystal in our DFT code, 2 runs (5 to 8 atoms): 7 to 12 s each on 16 vCPUs (AMD EPYC).", "r²SCAN+rVV10 relaxation of a slab in our DFT code, 3 runs (105 to 237 atoms): 66 to 2,097 s each on 16 vCPUs (AMD EPYC).", "r²SCAN+rVV10 single point of a slab in our DFT code (237 atoms): 406 s on 60 vCPUs (Intel Xeon).", "r²SCAN+rVV10 single point of a slab in our DFT code, 2 runs (105 to 132 atoms): 118 to 216 s each on 16 vCPUs (AMD EPYC).", "r²SCAN+rVV10 single point of a slab in our DFT code, with no result as it stopped with an error, 2 runs: 417 to 447 s each on 16 vCPUs (AMD EPYC)."]}